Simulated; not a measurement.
{"reaction": "Ta(CH3)3Cl2 + GeH4 → TaH(CH3)3Cl + GeH3Cl", "what": "Exchange of ligands in the gas: Cl on Ta changes places with H on the Ge of GeH4.", "about": "One reaction of two uncharged molecules in the gas. The first is a precursor for atomic layer or chemical vapour deposition, a fragment of one or the product of its earlier exchanges, and the other a co-reactant, etchant, by-product or radical that it may meet. Such reactions run where doses overlap, and are only analogues of those on a surface. The reaction was listed by rule, so the same pair may react faster in another way, and its molecules may never have been made. Each is taken as a monomer, though some, such as BH3 and many of Al's, dimerise. Formulas show which atoms are joined, and no multiple bonds.", "method": {"program": "PySCF 2.15.1, in Gaussian basis sets with density fitting. Elements beyond Kr have scalar-relativistic core potentials, and lighter ones no relativity.", "search": "The learned potential OrbMol-v2 searched each molecule's shapes, conformers and spins. It sought the path from random guesses with the bonds half made, and by drawing the free molecules together, and followed each saddle down on both sides. Isomers of one complex are taken to interconvert freely.", "structures": "The lowest few forms of each molecule and the lowest path's saddles were relaxed in ωB97X-D3(BJ), in def2-TZVP with def2-SVP on C and H. So were that path's intermediates, and the reactants' complex and the deepest one where the potential binds them by over 34 kJ/mol, in one whole spin. That functional also gave the harmonic vibrations (by finite differences), the dipoles, the Mayer bond orders and the Hirshfeld charges, whose free atoms are spherical, spin-restricted Hartree–Fock ones.", "energies": "Single points on those structures in def2-TZVPD, with no counterpoise correction. ωB97M-V is the main method, and each molecule has the spin that is lowest in it. Open shells are unrestricted, and so is a singlet saddle, pair's complex or molecule with a partly filled d shell, where ωB97X-D3(BJ) finds that lower. Those states were tested for stability only in that functional, from which the others start. The d⁰ molecules of Cr, Ru and Os were tested too, unless a doubt says otherwise, but are taken as open shells only where all four functionals prefer that by 8 kJ/mol or more, since exact exchange favours it. Other singlet molecules are restricted and untested. r²SCAN has no exact exchange, and usually puts barriers too low. Spin–orbit coupling is left out, but for the levels of free O, OH and halogen atoms, which are from separate first-order PBE0 runs in our DFT code.", "CCSD(T)": "On restricted Hartree–Fock orbitals with a frozen core, in def2-TZVPP, plus MP2's change on going to def2-QZVPP. It isn't extrapolated to a complete basis. Transition metals' outer s and p shells, and the d shells of Ga to Br and In to I, are correlated in these valence bases with no counterpoise correction, which overbinds their saddles and complexes (by up to 26 kJ/mol, or 39%, in a few tests in MP2).", "thermal_terms": "Ideal gases at 1 bar, of rigid rotors with unscaled harmonic vibrations, each in one conformer. The entropy of modes under about 100 cm⁻¹ is damped by Grimme's formula. All the methods share these terms.", "rates": "Transition-state theory from the free reactants over each saddle, with Eckart's tunnelling. That is in series with their meeting, as hard spheres 5 Å across, and with the products' parting, by detailed balance with such a meeting (or for a single product, with its falling apart at kT/h). They're forward rates, in the limit of high pressure, with any complex in a steady state. An error of 10 kJ/mol changes one eightfold at 300 °C. The shared entropies' error can be tenfold too, and isn't in the spread."}, "known_errors": ["Against measurements on small molecules, ωB97M-V missed three of our five marks. Its reaction enthalpies are off by 7 kJ/mol on average (8%) in 27 cases with no transition metal, which passed, and by 20 (24%) in 14 with one, which missed. Its 16 rates of abstraction are off threefold on average, which passed. Its 12 other rates are off twentyfold, and their changes between like cases by 106%, which missed. The worst are its only two of transition metals: Ti(NMe2)4 with NH3 is ten million times too slow, for no known reason, and Fe(CO)4 with H2, which changes spin, 20,000 times too fast. Its 20 activation energies are off by 7 kJ/mol (42%), which missed. In that order CCSD(T), which lacks that Ti case, is off by 6%, 16%, elevenfold, eightfold and 21%. Four more cases have no calculated rate. Nearly all the rates are of silanes and germanes, and none is of Mo, W, Ru, Rh or Ir, nor of an exchange between centres, a silylation, an addition to an oxo or a transfer of O.", "In 47 random cases with a rate, most of them small, a separate search from other random starts gave one over ten times higher in 1 (2%), by 300,000 times, and over ten times lower in 2.", "DFT refines only the potential's lowest saddle for a stage, unless that fails. "], "molecules": {"Ta(CH3)3Cl2": {"spin": "singlet", "reacting_bonds": ["Ta–Cl 2.33 Å, order 1.11"], "charges_e": ["Ta +0.68"], "dipole_D": 0.05, "symmetry_number": 6}, "GeH4": {"spin": "singlet", "reacting_bonds": ["Ge–H 1.53 Å, order 0.96"], "charges_e": ["Ge +0.24"], "dipole_D": 0.0, "symmetry_number": 12}, "TaH(CH3)3Cl": {"spin": "singlet", "reacting_bonds": ["Ta–H 1.75 Å, order 0.96"], "charges_e": ["Ta +0.65"], "dipole_D": 1.07, "symmetry_number": 1}, "GeH3Cl": {"spin": "singlet", "reacting_bonds": ["Ge–Cl 2.15 Å, order 1.01"], "charges_e": ["Ge +0.33"], "dipole_D": 2.04, "symmetry_number": 3}}, "reaction_enthalpy_at_298_K_kJ_mol": {"ωB97M-V": 113.5, "PW6B95-D3(BJ)": 117.9, "PBE0-D3(BJ)": 115.1, "r²SCAN-D4": 122.5, "CCSD(T)": 121.1, "range": "9.0 kJ/mol, 8% of their mean size", "signs": "agree"}, "of_which_zero_point_kJ_mol": 2.2, "reaction_entropy_at_298_K_J_mol_K": 21.6, "ωB97M-V_reaction_free_energy_at_1_bar_kJ_mol": {"100 °C": 104.5, "200 °C": 101.0, "300 °C": 97.3, "400 °C": 93.4}, "paths": [{"whole_spin": "singlet", "tries": 128, "path": "The lowest found. A lower one may exist.", "stages": [{"saddle_between": "the reactants' complex and the products' complex, by descents on the potential, whose saddle is like this one", "imaginary_mode_cm-1": "188i", "enthalpy_over_the_free_reactants_at_298_K_kJ_mol": {"ωB97M-V": 130.0, "PW6B95-D3(BJ)": 124.1, "PBE0-D3(BJ)": 121.9, "r²SCAN-D4": 129.2, "CCSD(T)": 129.2, "range": "8.1 kJ/mol, 6% of their mean size", "signs": "agree"}, "of_which_zero_point_kJ_mol": 8.1, "entropy_at_298_K_J_mol_K": -150.9, "parting": ["Ta–Cl 2.59 Å, order 0.55", "Ge–H 1.75 Å, order 0.41"], "forming": ["Ta–H 1.84 Å, order 0.48", "Ge–Cl 2.41 Å, order 0.54"], "other_bonds_between_the_two": ["Ta–Ge 3.34 Å, order 0.17"], "charge_on_the_first_reactants_atoms_e": -0.05, "structure_Å": "Ta 0.00 0.00 0.00; C -0.02 -0.87 -1.97; H 0.52 -1.82 -2.06; H -1.04 -1.01 -2.35; H 0.49 -0.13 -2.62; C 0.13 -0.75 2.02; H 0.69 0.03 2.58; H -0.86 -0.86 2.49; H 0.67 -1.70 2.12; C -0.37 2.12 -0.05; H -0.98 2.39 -0.93; H 0.59 2.67 -0.10; H -0.92 2.45 0.85; Cl 2.29 0.15 -0.09; Cl -2.58 0.23 0.09; Ge -2.53 -2.18 0.19; H -2.07 -2.90 1.47; H -2.27 -2.90 -1.14; H -0.87 -1.62 0.08; H -4.07 -2.05 0.32"}], "lowest_complexes_found": [{"what": "the reactants' complex", "enthalpy_over_the_free_reactants_at_298_K_kJ_mol": {"ωB97M-V": -6.4, "PW6B95-D3(BJ)": -9.0, "PBE0-D3(BJ)": -5.7, "r²SCAN-D4": -3.1, "range": "5.9 kJ/mol, of values near zero", "signs": "agree"}, "entropy_at_298_K_J_mol_K": -112.4, "parting": ["Ta–Cl 2.33 Å, order 1.12", "Ge–H 1.54 Å, order 0.93"], "forming": ["Ta–H 3.26 Å, order 0.04", "Ge–Cl 3.63 Å, order 0.00"], "charge_on_the_first_reactants_atoms_e": 0.0}]}], "rates": {"°C": [100, 200, 300, 400], "log10_rate_constant_cm3_per_molecule_and_s": {"ωB97M-V": [-32.5, -28.4, -25.7, -23.8], "PW6B95-D3(BJ)": [-31.6, -27.8, -25.2, -23.4], "PBE0-D3(BJ)": [-31.3, -27.5, -25.0, -23.2], "r²SCAN-D4": [-32.4, -28.3, -25.7, -23.8], "CCSD(T)": [-32.4, -28.3, -25.7, -23.8], "range": [1.2, 0.9, 0.7, 0.6]}, "ωB97M-V_log10_chance_per_collision": [-22.9, -18.9, -16.3, -14.4], "ωB97M-V_limited_at_300_°C_by": "a saddle", "ωB97M-V_tunnelling_factor_at_the_highest_saddle": [1.0, 1.0, 1.0, 1.0]}, "run_times": ["search over shapes, conformers and spins, with the learned potential OrbMol-v2, 4 runs (5 to 15 atoms): 10 to 43 s each on 4 vCPUs (AMD EPYC, Intel Xeon).", "ωB97X-D3(BJ) relaxations and vibrations, and single points in four functionals, in PySCF, 2 runs (15 atoms): 333 to 556 s each on 8 vCPUs (AMD EPYC).", "ωB97X-D3(BJ) relaxations and vibrations, and single points in four functionals, in PySCF, 2 runs (5 atoms): 24 to 82 s each on 4 vCPUs (AMD EPYC).", "search for a reaction's path, with the learned potential OrbMol-v2, 2 runs (20 atoms): 761 to 888 s each on 16 vCPUs (AMD EPYC).", "ωB97X-D3(BJ) saddle search and vibrations, and single points in four functionals, in PySCF (20 atoms): 1,693 s on 8 vCPUs (Intel Xeon).", "ωB97X-D3(BJ) relaxation of a complex, its vibrations, and single points in four functionals, in PySCF (20 atoms): 1,956 s on 8 vCPUs (AMD EPYC).", "CCSD(T) in a triple-zeta basis, and MP2 in that and a quadruple-zeta one, in PySCF (20 atoms): 5,030 s on 32 vCPUs (AMD EPYC).", "CCSD(T) in a triple-zeta basis, and MP2 in that and a quadruple-zeta one, in PySCF, 2 runs (15 atoms): 1,866 to 2,307 s each on 16 vCPUs (AMD EPYC, Intel Xeon).", "CCSD(T) in a triple-zeta basis, and MP2 in that and a quadruple-zeta one, in PySCF, 2 runs (5 atoms): 41 to 44 s each on 4 vCPUs (AMD EPYC)."]}